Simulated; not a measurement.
{"property": "local vibrational modes of a defect", "host": "zinc-blende GaAs", "formula": "GaAs", "defect": "an interstitial O", "symbol": "O_i", "charge": "0", "space_group_of_the_host": "F-43m", "series": ["Local modes of an interstitial atom in zinc-blende GaAs", "Local modes of O_i in zinc-blende GaAs, by charge", "Local modes of O_i(0) across hosts"], "method": "Every value is calculated by DFT, and not measured, in the plane-wave PAW program VASP 6.6.1, and is in the meta-GGA r²SCAN unless it's under another method's name. The cell has 64 sites, on the lattice of r²SCAN in our DFT code, with a shifted 2×2×2 k-mesh, a cutoff of 500 eV and the PAW files As_GW, Ga_d_GW and O_GW_new. Each run began with a rough one in PBEsol. The form and spin that it starts from were the lowest at this charge in HSE06, in a search of many sites, shapes and spins in our DFT code, in which this charge is stable for some Fermi levels. That leaves out states whose carrier spreads into the host's bands. Such a search misses a lower form in about 4% of cases. r²SCAN relaxed that start, and moved the light atom (O#1) by ±0.02 Å along three axes. The other force constants began as the perfect supercell's in r²SCAN, with guessed springs for new bonds. Those that a local mode needs were then calculated, by further moves along it, until at least 95% of it lay along calculated moves. That analysis is by our own code. To compare methods, r²SCAN, the screened hybrid HSE06 and the GGAs PBEsol and RPBE were each set to relax the defect in a cell of 64 sites with one k-point, and to move it there along the highest of those modes, up to three (only the highest of a degenerate set), allowing for a small change in their shape. All keep that one lattice. Each method's own would change its values. There is no dispersion term, spin–orbit coupling, temperature or zero-point expansion of the lattice.", "lab_check": "For modes of heavier atoms, r²SCAN passed a check against 45 measured lines in semiconductors, with none in an oxide. It found no mode for one. Its harmonic values of the rest were 2.0% off on average and 9% at worst, and its changes between defects in one host were 8% off, with the right sign in 269 of the 270 that were over 3%. HSE06 was about 2% off, and PBEsol and RPBE 3 to 4% too low. Over both H and heavier atoms, 45 isotope shifts were 4.6% off. Most of the measured lines were read in abstracts, reviews and tables, and no mode in a gap of the host's bands was among them.", "known_error": "No larger cell was tried in this host. In silicon, a cell of this size with this k-mesh mostly gave wavenumbers up to 3% lower than one of 216 sites, and another structure for H beside Pt or Ag. Harder PAW files at 950 eV changed 115 defects' modes by 0.5% on average and 7% at most. Moving every atom changed three defects' by at most 0.2%. A mode near a band's edge can count as local in one cell and not in another, and one can be missed if it's weakly localised, above all in a gap, or if it lies mostly on a displaced neighbour. Under 1,000 cm⁻¹ HSE06's values, which come from its forces, are now and then rough. ", "definitions": "A local mode here lies outside the perfect crystal's phonon bands (over 1% above their top, or in a gap and 2.5% clear of them), and has at least 30% of its kinetic energy on the light atoms and their neighbours. The defect's other atoms may have modes of their own, which are given apart, and only where they were calculated and lie over 2% above the bands. The point group is that of the atoms within about 3 Å of the defect, to 0.05 Å. Modes that it makes degenerate are given as one, at their mean, since the cell's shape and its k-points can split them, and can lower the point group too. Wavenumbers are harmonic unless they're called anharmonic, and are for each element's commonest isotope. Whether a mode shows in infrared absorption or Raman scattering isn't calculated. A light atom's force constants and own wavenumbers are with every other atom held, along its three principal axes, and aren't lines of a spectrum. Its quartiles are those of the wavenumbers among which its kinetic energy along that axis is shared once all atoms move. Inside the host's bands these are rough, since they rest mostly on the perfect crystal's force constants, and are no sharp lines. A small v is a vacancy.", "structure_in_r²SCAN": {"shape": "One O lies between the sites, with 1 As at 1.76 Å and 1 Ga at 1.82 Å. Of the host's other atoms, these have drawn apart: As–Ga from 2.45 to 3.31 Å.", "point_group": "C1", "atoms_Å": {"O#1": "0.000 0.000 0.000", "As#2": "0.378 1.153 1.272", "Ga#3": "-1.519 -0.768 -0.642"}, "largest_force_left_eV/Å": 0.005}, "electrons_in_r²SCAN": {"net_spin_μB": 0, "least_gap_within_one_spin_at_the_k_point_eV": 1.59, "energies_of_other_net_spins_above_it_unrelaxed_with_64_sites_and_one_k_point_eV": {"2 μB": 1.71}}, "top_of_the_host's_phonon_bands_in_r²SCAN": "285 cm⁻¹, from the force constants of a perfect cell of 216 sites. Those lack the long-range field of the longest longitudinal optical waves, which may lie higher, or in a gap. Without that field a gap among the optical bands can also close, and a mode in it then isn't listed.", "local_modes": [{"r²SCAN_wavenumber_cm⁻¹": 845, "degeneracy": 1, "lies": "196% above the host's phonon bands", "motion": "O#1 moves to and fro between As#2 and Ga#3, lengthening one distance as it shortens the other: an asymmetric stretch.", "shares_of_its_kinetic_energy": {"O#1": 0.91, "As#2": 0.07, "Ga#3": 0.03}, "moves_for_a_longest_of_1": {"O#1": "-0.52 -0.60 -0.61", "As#2": "0.03 0.08 0.09", "Ga#3": "0.08 0.03 0.03"}, "changes_of_bonds_with_those_moves": {"O#1–As#2": 1.07, "O#1–Ga#3": -0.99}, "direction_of_O#1's_move": "4° from a ⟨111⟩ direction", "isotopes_in_r²SCAN": [{"change": "¹⁸O in place of ¹⁶O at O#1", "wavenumber_cm⁻¹": 801, "shift_cm⁻¹": -43.7}], "by_method_with_64_sites_and_one_k_point_cm⁻¹": {"r²SCAN": 840, "HSE06": 859, "PBEsol": 789, "RPBE": 768}, "methods'_range_as_%_of_their_mean": 11.2}, {"r²SCAN_wavenumber_cm⁻¹": 428, "degeneracy": 1, "lies": "50% above the host's phonon bands", "shares_of_its_kinetic_energy": {"O#1": 0.56, "Ga#3": 0.24, "As#2": 0.19}, "moves_for_a_longest_of_1": {"O#1": "0.87 -0.26 -0.43", "As#2": "0.02 0.18 0.20", "Ga#3": "-0.27 -0.12 -0.09"}, "changes_of_bonds_with_those_moves": {"O#1–As#2": 0.56, "O#1–Ga#3": 0.77}, "direction_of_O#1's_move": "24° from a ⟨110⟩ direction", "isotopes_in_r²SCAN": [{"change": "¹⁸O in place of ¹⁶O at O#1", "wavenumber_cm⁻¹": 414, "shift_cm⁻¹": -13.5}], "by_method_with_64_sites_and_one_k_point_cm⁻¹": {"r²SCAN": 428, "HSE06": 429, "PBEsol": 420, "RPBE": 421}, "methods'_range_as_%_of_their_mean": 2.2}], "light_atoms_in_r²SCAN": [{"atom": "O#1", "neighbours_Å": {"As#2": 1.757, "Ga#3": 1.82}, "angle_between_them_°": 135, "principal_axes": [{"axis": "-0.53 -0.59 -0.61", "force_constant_eV/Å²": 38.1, "own_wavenumber_cm⁻¹": 805, "quartiles_cm⁻¹": [840, 840, 840]}, {"axis": "-0.84 0.29 0.45", "force_constant_eV/Å²": 6.92, "own_wavenumber_cm⁻¹": 343, "quartiles_cm⁻¹": [180, 430, 430]}, {"axis": "0.10 -0.75 0.65", "force_constant_eV/Å²": 0.45, "own_wavenumber_cm⁻¹": 88, "quartiles_cm⁻¹": [20, 70, 110]}]}], "bonds_by_method_with_64_sites_and_one_k_point_Å": {"O#1–As#2": {"r²SCAN": 1.76, "HSE06": 1.754, "PBEsol": 1.782, "RPBE": 1.793}}, "host_crystal": {"primitive_cell_Å": ["2.8340 -2.8341 0.0000", "-2.8340 0.0000 -2.8340", "2.8340 2.8341 0.0000"], "supercell_matrices": {"64 sites": [[2, 4, 2], [2, 0, 2], [2, 0, -2]]}}, "run_times": ["r²SCAN relaxation, force constants and local modes, in VASP, in the small cell, on a 2×2×2 k-mesh (65 atoms): 2,934 s on 32 vCPUs (AMD EPYC).", "r²SCAN relaxation and displacements, in VASP, in the small cell (65 atoms): 920 s on 16 vCPUs (AMD EPYC).", "HSE06 relaxation and displacements, in VASP, in the small cell (65 atoms): 2,172 s on 32 vCPUs (AMD EPYC).", "PBEsol relaxation and displacements, in VASP, in the small cell (65 atoms): 961 s on 16 vCPUs (Intel Xeon).", "RPBE relaxation and displacements, in VASP, in the small cell (65 atoms): 399 s on 16 vCPUs (Intel Xeon).", "r²SCAN single point at another spin, in VASP, in the small cell (65 atoms): 196 s on 32 vCPUs (AMD EPYC)."]}